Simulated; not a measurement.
{"material": "I4/mmm Ca₂ZnN₂(001) on Ama2 Sr₂GeSe₄(100)", "family": "junctions of semiconductors and insulators", "design": {"substrate": "Sr2GeSe4", "film": "Ca2ZnN2", "fit": 1}, "method": "One abrupt interface between two stoichiometric slabs in vacuum, at 0 K, with the film strained to the substrate. Indices are on the axes of each space group's standard setting. Each crystal was relaxed beforehand in r²SCAN+rVV10 in VASP. The learned potential PET-MAD ranked its faces and endings, and with D3 chose the arrangement, and but for magnetic metals and some other magnets set the film's thinning and inner displacements and each slab's far face, which DFT holds as they are. r²SCAN+rVV10 in our DFT code (PAW, 480 eV, dipole correction) relaxed up to 6 Å on each side of the interface, and the same atoms of each slab alone, for up to three pairs of endings. The values are those of the pair with the highest work of separation less the cost of its two cuts, which is the potential's less what the bare slabs gain in DFT. Band edges are those of the unstrained bulk crystals in HSE06, plus any spin–orbit shift from r²SCAN in VASP, lined up by the atoms' potentials in each slab's middle, and followed to the interface along any field there.", "check_against_measurements": {"summary": "The valence offsets were compared with published measurements on 103 pairs, whatever face was measured, and the conduction offsets on 40, many of them derived from measured gaps. They were 0.91 and 0.93 eV off (root mean square). Half of the valence offsets were within 0.38 eV, but 19 missed by over 1 eV, and the worst by 3.9 eV. Sorted afterwards, those with a face that is said to be made neutral by a partly filled plane, or with a warning of a field, did no better than predicting no change, and those with a gap of over 6 eV were about 1.2 eV off. The work and the dipole are unchecked. About a fifth of the library was added after this comparison: most of its magnets, ordered alloys and semimetals, every crystal of over 24 atoms, and those with Pr, Nd or a noble gas.", "properties": {"valence offset": {"bar": "missed, with a mean error in a change of 0.92 eV, against a bar of 0.35 and 1.76 for predicting no change", "least_change_taken_as_resolved": "0.95 eV"}, "conduction offset": {"bar": "missed, with a mean error in a change of 0.70 eV, against a bar of 0.35 and 1.42 for predicting no change", "least_change_taken_as_resolved": "0.95 eV"}}}, "known_limit": "Our DFT code often warns that a k-mesh, which is shifted off Γ, lacks the crystal's symmetry. For 107 bulk crystals with that warning, the HSE06 gaps were within 0.1 eV of VASP's. Its effect on the slabs is untested.", "warnings": ["Nothing tests how far the two crystals would react in time, or whether this interface could be grown. Other faces, endings or oxygen contents can give very different values."], "caution": "Some of these results are doubtful; see the notes after them.", "substrate": {"formula": "Sr2GeSe4", "space_group": "Ama2", "lattice_lengths_A": [10.294, 10.559, 7.439], "face": "(100)", "cells_in_the_ending": 2, "outer_planes_before_relaxing": "Sr, Se₂ at 0.6 Å, Sr₂Ge₂Se₄ at 2.6 Å", "on_the_relaxed_bare_face": "each element's outermost atom lies at a depth of 0.0 Å for Sr, 0.2 Å for Se and 2.1 Å for Ge", "hse06_gap_eV": 2.63, "r2scan_rvv10_gap_without_spin_orbit_coupling_eV": 2.13, "spin_orbit_coupling_included": true, "bare_ionisation_energy_eV": 5.09, "bare_electron_affinity_eV": 2.46}, "film": {"formula": "Ca2ZnN2", "space_group": "I4/mmm", "lattice_lengths_A": [3.563, 3.563, 12.53], "face": "(001)", "cells_in_the_ending": 1, "outer_planes_before_relaxing": "CaN, Zn at 2.0 Å", "on_the_relaxed_bare_face": "each element's outermost atom lies at a depth of 0.0 Å for Ca, 0.2 Å for N and 2.0 Å for Zn", "note": "The lattice lengths are the unstrained crystal's, and the bare levels the strained film's.", "hse06_gap_eV": 1.6, "r2scan_rvv10_gap_without_spin_orbit_coupling_eV": 0.94, "spin_orbit_coupling_included": true, "bare_ionisation_energy_eV": 2.7, "bare_electron_affinity_eV": 1.1}, "fit": "6 cells of Ca₂ZnN₂(001) on 2 of Sr₂GeSe₄(100), with [010] along [001], in 78.6 Å² and 176 atoms; the film is strained by +4.4% and −1.2% in the plane and −0.6% along its normal", "values": {"valence_offset_eV": 2.02, "conduction_offset_eV": 0.98, "work_of_separation_J_per_m2": 0.59, "shortest_distance_across_A": 2.39, "interface_dipole_eV": -0.38, "alignment": "staggered (type II), with the lower conduction edge in Sr₂GeSe₄ and the higher valence edge in Ca₂ZnN₂"}, "standard_errors": {"valence_offset_eV": 0.2, "conduction_offset_eV": 0.2, "interface_dipole_eV": 0.2}, "definitions": {"valence_offset_eV": "The film's valence edge less the substrate's.", "conduction_offset_eV": "The film's conduction edge less the substrate's.", "work_of_separation_J_per_m2": "The energy to part the interface into two relaxed slabs, with the film still strained.", "shortest_distance_across_A": "The shortest distance between an atom of the substrate and one of the film.", "interface_dipole_eV": "How far joining raises the film's levels against the substrate's, from where a common vacuum level puts them.", "standard_errors": "Rough allowances for tied endings, a field in a slab, charge in r²SCAN's bands or a semimetal's gap on the k-mesh. They aren't statistical, and leave out the method's own error."}, "search": ["the learned potential PET-MAD, with D3's dispersion, relaxed 32 placings, and has a work of separation of 0.65 J/m² for this one", "Sr₂GeSe₄(100) is made neutral by a partly filled outer plane, and ends, before relaxing and in 2 cells of its face, in Sr, Se₂ at 0.6 Å, Sr₂Ge₂Se₄ at 2.6 Å", "Ca₂ZnN₂ ends, before relaxing and in one cell of its face, in CaN, Zn at 2.0 Å"], "other_endings": [], "bonding": "shortest distance across 2.39 Å (N–Sr, the film's atom first); contacts within 1.17 times their covalent radii and 0.7 Å of both atoms' shortest: N–Sr 1.3 per nm² at 2.39 Å, Ca–Se 2.5 per nm² at 2.96 Å", "structure": {"cell_A": [[4.284, 6.081, 0.0], [-8.632, 6.081, 0.0], [0.0, 0.0, 60.48]], "symbols": "Sr Se Se Sr Ge Se Se Sr Ge Se Se Se Se Sr Sr Se Se Sr Ge Se Se Sr Ge Se Se Se Se Sr Sr Se Se Sr Ge Se Se Sr Ge Se Se Se Se Sr Sr Se Se Sr Ge Se Se Sr Ge Se Se Se Se Sr Ca N Zn N Ca Ca N Zn N Ca Ca N Zn N Ca Ca N Zn N Ca Ca N Zn N Ca Ca N Zn N Ca Ca N Zn N Ca Ca N Zn N Ca Ca N Zn N Ca Ca N Zn N Ca Ca N Zn N Ca Ca N Zn N Ca Ca N Zn N Ca Ca N Zn N Ca Ca N Zn N Ca Ca N Zn N Ca Ca N Zn N Ca Ca N Zn N Ca Ca N Zn N Ca Ca N Zn N Ca Ca N Zn N Ca Ca N Zn N Ca Ca N Zn N Ca Ca N Zn N Ca", "substrate_atoms": 56, "positions_from_the_learned_potential_A": [[-8.51, 6.02, 7.88], [-5.49, 6.53, 8.2], [1.46, 6.85, 8.12], [0.64, 4.69, 10.19], [-4.46, 7.77, 9.94], [0.23, 1.73, 10.13], [-4.86, 10.13, 10.02], [-5.51, 4.27, 10.41], [-2.15, 1.95, 10.05], [-2.14, 7.58, 9.68], [-2.49, 4.26, 9.9], [-5.17, 6.9, 12.03], [1.23, 7.05, 12.02], [-4.35, 12.15, 12.57], [-2.14, 6.19, 12.5], [-0.35, 3.5, 13.2], [-2.53, 9.58, 13.2], [-4.61, 8.29, 15.15], [0.35, 4.64, 15.15], [-7.17, 6.77, 15.15], [2.68, 5.08, 15.15], [-2.43, 2.21, 15.15], [-6.11, 4.64, 15.15], [-0.72, 6.77, 15.15], [-3.78, 5.08, 15.15], [-0.35, 3.5, 17.1], [-2.53, 9.58, 17.1], [-8.63, 6.08, 17.72], [-2.17, 6.08, 17.72], [-5.22, 6.93, 18.35], [1.24, 6.93, 18.35], [0.73, 4.53, 20.3], [-4.38, 7.97, 20.3], [0.15, 1.6, 20.3], [-4.75, 10.32, 20.3], [-5.73, 4.53, 20.3], [-2.21, 1.89, 20.3], [-2.02, 7.69, 20.3], [-2.57, 4.23, 20.3], [-5.22, 6.93, 22.24], [1.24, 6.93, 22.24], [-8.53, 6.18, 22.96], [-2.21, 6.07, 22.85], [-0.14, 3.52, 23.36], [-2.63, 9.66, 23.46], [-5.02, 8.4, 25.0], [0.42, 4.71, 25.33], [-7.26, 6.62, 25.94], [2.68, 5.22, 25.64], [-2.37, 2.22, 25.05], [-6.3, 4.51, 25.55], [-0.64, 6.84, 25.3], [-3.96, 4.91, 25.46], [-0.5, 3.45, 27.1], [-2.98, 9.13, 27.18], [-2.19, 6.08, 27.62], [-6.65, 5.05, 52.6], [-4.14, 5.55, 52.37], [-4.14, 5.55, 50.55], [-4.14, 5.54, 48.73], [-6.65, 5.04, 48.53], [-4.14, 5.55, 46.38], [-1.63, 6.05, 46.18], [-6.65, 5.04, 44.35], [-6.65, 5.04, 42.53], [-4.14, 5.55, 42.32], [-6.65, 5.04, 40.15], [-4.14, 5.55, 39.95], [-4.14, 5.54, 38.12], [-4.14, 5.55, 36.3], [-6.65, 5.04, 36.09], [-4.15, 5.55, 33.95], [-1.63, 6.05, 33.65], [-6.74, 5.09, 31.99], [-6.71, 5.1, 30.19], [-4.34, 5.54, 30.1], [-3.77, 3.02, 52.6], [-1.26, 3.53, 52.37], [-1.26, 3.52, 50.55], [-1.26, 3.52, 48.73], [-3.77, 3.01, 48.53], [-1.26, 3.52, 46.38], [1.25, 4.03, 46.18], [-3.77, 3.01, 44.35], [-3.77, 3.01, 42.53], [-1.26, 3.52, 42.32], [-3.77, 3.01, 40.15], [-1.26, 3.52, 39.95], [-1.26, 3.52, 38.12], [-1.26, 3.52, 36.3], [-3.77, 3.01, 36.09], [-1.25, 3.51, 33.93], [1.24, 4.01, 33.78], [-3.76, 3.02, 31.97], [-3.77, 3.1, 30.16], [-1.21, 3.49, 29.93], [-0.89, 0.99, 52.6], [-7.01, 7.58, 52.37], [-7.01, 7.58, 50.55], [-7.01, 7.57, 48.73], [-0.9, 0.99, 48.53], [-7.02, 7.57, 46.38], [-4.51, 8.08, 46.18], [-0.9, 0.98, 44.35], [-0.89, 0.98, 42.53], [-7.02, 7.57, 42.32], [-0.89, 0.98, 40.15], [-7.02, 7.57, 39.95], [-7.02, 7.57, 38.12], [-7.02, 7.57, 36.3], [-0.89, 0.98, 36.09], [-7.02, 7.59, 33.94], [-4.51, 8.08, 33.74], [-0.86, 0.96, 31.92], [-0.88, 1.04, 30.1], [-7.07, 7.62, 29.63], [-4.5, 8.09, 52.6], [-1.99, 8.59, 52.37], [-1.99, 8.59, 50.55], [-1.99, 8.58, 48.73], [-4.51, 8.08, 48.53], [-2.0, 8.59, 46.38], [-3.77, 3.01, 46.18], [-4.51, 8.08, 44.35], [-4.51, 8.08, 42.53], [-2.0, 8.59, 42.32], [-4.51, 8.08, 40.15], [-2.0, 8.59, 39.95], [-2.0, 8.59, 38.12], [-2.0, 8.59, 36.3], [-4.51, 8.08, 36.09], [-2.0, 8.59, 33.94], [-3.77, 3.0, 33.78], [-4.55, 8.1, 31.91], [-4.55, 8.04, 30.09], [-1.98, 8.76, 29.92], [-1.63, 6.06, 52.6], [0.88, 6.57, 52.37], [0.88, 6.56, 50.55], [0.88, 6.56, 48.73], [-1.63, 6.05, 48.53], [0.88, 6.56, 46.38], [-0.89, 0.98, 46.18], [-1.63, 6.05, 44.35], [-1.63, 6.05, 42.53], [0.88, 6.56, 42.32], [-1.63, 6.05, 40.15], [0.88, 6.56, 39.95], [0.88, 6.56, 38.12], [0.88, 6.56, 36.3], [-1.63, 6.05, 36.09], [0.89, 6.56, 33.93], [-0.89, 0.97, 33.74], [-1.61, 6.1, 31.82], [-1.62, 6.13, 29.98], [1.0, 6.57, 29.85], [1.25, 4.03, 52.6], [-4.87, 10.62, 52.37], [-4.87, 10.62, 50.55], [-4.87, 10.61, 48.73], [1.25, 4.03, 48.53], [-4.88, 10.61, 46.38], [-6.65, 5.04, 46.18], [1.25, 4.02, 44.35], [1.25, 4.02, 42.53], [-4.88, 10.61, 42.32], [1.25, 4.03, 40.15], [-4.88, 10.61, 39.95], [-4.88, 10.61, 38.12], [-4.87, 10.61, 36.3], [1.25, 4.03, 36.09], [-4.88, 10.61, 33.94], [-6.65, 5.03, 33.8], [1.32, 4.04, 31.96], [1.33, 4.1, 30.16], [-4.84, 10.59, 29.62]], "relaxed_positions_A": [[-8.51, 6.02, 7.88], [-5.49, 6.53, 8.2], [1.46, 6.85, 8.12], [0.64, 4.69, 10.19], [-4.46, 7.77, 9.94], [0.23, 1.73, 10.13], [-4.86, 10.13, 10.02], [-5.51, 4.27, 10.41], [-2.15, 1.95, 10.05], [-2.14, 7.58, 9.68], [-2.49, 4.26, 9.9], [-5.17, 6.9, 12.03], [1.23, 7.05, 12.02], [-4.35, 12.15, 12.57], [-2.14, 6.19, 12.5], [-0.35, 3.5, 13.2], [-2.53, 9.58, 13.2], [-4.61, 8.29, 15.15], [0.35, 4.64, 15.15], [-7.17, 6.77, 15.15], [2.68, 5.08, 15.15], [-2.43, 2.21, 15.15], [-6.11, 4.64, 15.15], [-0.72, 6.77, 15.15], [-3.78, 5.08, 15.15], [-0.35, 3.5, 17.1], [-2.53, 9.58, 17.1], [-8.63, 6.08, 17.72], [-2.17, 6.08, 17.72], [-5.22, 6.93, 18.35], [1.24, 6.93, 18.35], [0.73, 4.53, 20.3], [-4.38, 7.97, 20.3], [0.15, 1.6, 20.3], [-4.75, 10.32, 20.3], [-5.73, 4.53, 20.3], [-2.21, 1.89, 20.3], [-2.02, 7.69, 20.3], [-2.57, 4.23, 20.3], [-5.22, 6.93, 22.24], [1.24, 6.93, 22.24], [-8.53, 6.18, 22.98], [-2.2, 6.08, 22.87], [-0.19, 3.55, 23.33], [-2.61, 9.64, 23.41], [-4.97, 8.38, 25.02], [0.41, 4.71, 25.32], [-7.25, 6.61, 25.9], [2.68, 5.2, 25.59], [-2.36, 2.22, 25.09], [-6.28, 4.5, 25.51], [-0.64, 6.85, 25.33], [-3.93, 4.93, 25.42], [-0.46, 3.43, 27.1], [-2.93, 9.14, 27.18], [-2.18, 6.06, 27.67], [-6.64, 5.07, 52.64], [-4.13, 5.57, 52.41], [-4.13, 5.57, 50.59], [-4.13, 5.56, 48.77], [-6.64, 5.06, 48.57], [-4.13, 5.57, 46.42], [-1.62, 6.07, 46.22], [-6.64, 5.06, 44.39], [-6.64, 5.06, 42.57], [-4.13, 5.57, 42.36], [-6.64, 5.06, 40.19], [-4.13, 5.57, 39.99], [-4.13, 5.56, 38.16], [-4.13, 5.57, 36.34], [-6.64, 5.06, 36.13], [-4.14, 5.57, 33.98], [-1.62, 6.07, 33.66], [-6.73, 5.11, 32.02], [-6.68, 5.1, 30.21], [-4.33, 5.55, 30.15], [-3.76, 3.04, 52.64], [-1.25, 3.55, 52.41], [-1.25, 3.54, 50.59], [-1.25, 3.54, 48.77], [-3.77, 3.03, 48.57], [-1.26, 3.54, 46.42], [1.25, 4.05, 46.22], [-3.77, 3.03, 44.39], [-3.76, 3.03, 42.57], [-1.26, 3.54, 42.36], [-3.76, 3.03, 40.19], [-1.26, 3.54, 39.99], [-1.26, 3.54, 38.16], [-1.25, 3.54, 36.34], [-3.76, 3.03, 36.13], [-1.24, 3.53, 33.97], [1.25, 4.04, 33.81], [-3.74, 3.03, 31.98], [-3.76, 3.09, 30.16], [-1.19, 3.49, 29.97], [-0.88, 1.01, 52.64], [-7.01, 7.6, 52.41], [-7.01, 7.6, 50.59], [-7.01, 7.59, 48.77], [-0.89, 1.01, 48.57], [-7.01, 7.59, 46.42], [-4.5, 8.1, 46.22], [-0.89, 1.0, 44.39], [-0.89, 1.0, 42.57], [-7.01, 7.59, 42.36], [-0.89, 1.0, 40.19], [-7.01, 7.59, 39.99], [-7.01, 7.59, 38.16], [-7.01, 7.59, 36.34], [-0.89, 1.0, 36.13], [-7.01, 7.6, 33.97], [-4.5, 8.1, 33.76], [-0.86, 0.98, 31.94], [-0.87, 1.03, 30.11], [-7.06, 7.62, 29.73], [-4.5, 8.11, 52.64], [-1.99, 8.61, 52.41], [-1.99, 8.61, 50.59], [-1.99, 8.61, 48.77], [-4.5, 8.1, 48.57], [-1.99, 8.61, 46.42], [-3.76, 3.03, 46.22], [-4.5, 8.1, 44.39], [-4.5, 8.1, 42.57], [-1.99, 8.61, 42.36], [-4.5, 8.1, 40.19], [-1.99, 8.61, 39.99], [-1.99, 8.61, 38.16], [-1.99, 8.61, 36.34], [-4.5, 8.1, 36.13], [-2.0, 8.62, 33.97], [-3.76, 3.03, 33.79], [-4.52, 8.12, 31.93], [-4.52, 8.06, 30.1], [-1.97, 8.76, 29.95], [-1.62, 6.08, 52.64], [0.89, 6.59, 52.41], [0.89, 6.58, 50.59], [0.89, 6.58, 48.77], [-1.62, 6.07, 48.57], [0.89, 6.58, 46.42], [-0.89, 1.0, 46.22], [-1.62, 6.07, 44.39], [-1.62, 6.07, 42.57], [0.89, 6.58, 42.36], [-1.62, 6.07, 40.19], [0.89, 6.58, 39.99], [0.89, 6.58, 38.16], [0.89, 6.58, 36.34], [-1.62, 6.07, 36.13], [0.9, 6.57, 33.97], [-0.88, 1.0, 33.76], [-1.6, 6.1, 31.84], [-1.61, 6.11, 29.99], [1.0, 6.58, 29.89], [1.26, 4.05, 52.64], [-4.86, 10.64, 52.41], [-4.86, 10.64, 50.59], [-4.86, 10.63, 48.77], [1.25, 4.05, 48.57], [-4.87, 10.63, 46.42], [-6.64, 5.06, 46.22], [1.25, 4.04, 44.39], [1.26, 4.04, 42.57], [-4.87, 10.63, 42.36], [1.25, 4.05, 40.19], [-4.87, 10.63, 39.99], [-4.87, 10.63, 38.16], [-4.87, 10.63, 36.34], [1.25, 4.05, 36.13], [-4.88, 10.63, 33.98], [-6.65, 5.06, 33.82], [1.32, 4.06, 31.99], [1.31, 4.09, 30.18], [-4.83, 10.62, 29.71]], "largest_force_eV_per_A": 0.013}, "notes_on_the_results": {"warnings": ["Sr₂GeSe₄'s bare levels, and so the dipole, are those of its partly filled plane, and may be far from a real surface's. So may the line-up, where the crystals hardly bond.", "In r²SCAN's narrower gaps the two crystals' bands overlap, so charge that passes between them may make the offsets too small."]}, "run_times": ["structure search with the learned potential PET-MAD and D3 (176 atoms): 243 s on 16 vCPUs (AMD EPYC).", "r²SCAN+rVV10 potentials and edges of a bulk crystal in our DFT code, 2 runs (5 to 14 atoms): 7 to 10 s each on 16 vCPUs (AMD EPYC, Intel Xeon).", "HSE06 band edges of a bulk crystal in our DFT code, 2 runs (5 to 14 atoms): 6 to 34 s each on 16 vCPUs (AMD EPYC).", "r²SCAN+rVV10 relaxation of a slab in our DFT code, 3 runs (56 to 176 atoms): 89 to 1,311 s each on 16 vCPUs (Intel Xeon).", "r²SCAN+rVV10 single point of a slab in our DFT code, 3 runs (56 to 176 atoms): 107 to 893 s each on 16 vCPUs (Intel Xeon)."]}